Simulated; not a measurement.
{"series": "The size of B on a site of Ge in crystals with a gap, at the charge -1", "what_changes": "the host", "about": "These values are gathered from the members' own records, and the series may have further members that aren't given here. A pair of members is compared in the methods that have both. The methods disagree on it if two put it in opposite orders, each by more than any stated margin, and it's otherwise too close to tell if one is within that margin. Signs are counted likewise. A percentage is null where the mean size is within the margin. Agreement between methods doesn't show that they're right.", "quantities": [{"quantity": "the relaxation volume with the Fermi level tied to the valence band's edge, in Å³", "methods_and_checks": ["Plane-wave PAW DFT, from supercells' stresses, with each method on its own lattice. Against measurements, and as a share of their mean size, HSE06 missed the volumes of 12 dopants in Si, Ge, GaAs and diamond by 20% on average, the pressure shifts of 16 levels in Si, Ge, GaAs and InP by 19%, and the traceless dipoles of 6 defects in Si and diamond by 26%, with every clear sign right. Most of those levels' shifts are largely the band's own. No other host was checked, and so no oxide or nitride."], "members": [{"member": "SiGe ordered as zinc blende", "HSE06": -22.4, "DD-r²SCAN": -21.7, "r²SCAN": -21.9}, {"member": "germanium", "note": "This volume may depend on the supercell."}, {"member": "quartz-type GeO2", "HSE06": -20.4, "DD-r²SCAN": -19.7, "r²SCAN": -18.4}]}]}